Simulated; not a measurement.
{"formula": "NaBiGeO4", "space_group": "Pnma", "property": "orbital make-up of the electronic states", "method": {"name": "r²SCAN, with Löwdin's projections of the states", "program": "our DFT code", "known_error": "In our tests on 61 crystals, our DFT code and VASP agreed within 0.05 eV on a centre and 1 point on a share nine times in ten, but another choice of orbitals often changes a share by 10 to 60% of itself, and typically moves a centre by 0.1 eV, or by 0.3 for an early metal's d and 0.7 for a metal's p."}, "notes": ["Our DFT code projects the states on free atoms' orbitals, made orthogonal by Löwdin's method, and our own script averages over energy, so counts and shares are approximate.", "A shell's centre is the mean energy of the middle 80% of its filled states, over all its element's atoms, and its marks are the means around their 10% and 90% points. Its count includes its share of the bonds, so a formally empty shell has one too.", "What a shell has below the lowest energy that is counted, as in the 2s bands of N, O and F, is left out, so its count can be short.", "Energies are from the valence-band top, and states are counted down to −12 eV, or −17 for Bi 6s and Ge 4s. A shell may have gaps between its marks, so its centre is a mean and needn't be a level. Weight in a distant band can pull a mark far out, and the centre too.", "The shares of the highest filled and the lowest empty state are means over any states that are degenerate with them. Those within 0.3 eV can differ, since a flatter band nearby can outweigh that state.", "The rest of the states lies in shells that aren't named, such as most elements' outer s, or in no orbital, as between the atoms. Most metals' empty p shells aren't projected on, so their neighbours' counts and shares take in part of that weight.", "These states are calculated without spin–orbit coupling, which would split Bi 6p.", "The remaining notes are on the crystal's structure and ground state.", "With spin–orbit coupling a gap in r²SCAN is usually too narrow, so it needn't be nearer the real one than the gap without."], "structure": {"cell": {"a": 11.226, "b": 6.966, "c": 5.238}, "sites": [["Na", "4a", 0, 0, 0], ["Bi", "4c", 0.2223, 0.25, 0.4823], ["Ge", "4c", 0.4067, 0.25, 0.9277], ["O", "4c", 0.0491, 0.25, 0.7105], ["O", "4c", 0.4088, 0.25, 0.2573], ["O", "8d", 0.1749, 0.5604, 0.2766]], "relaxed_in": "r²SCAN", "starting_structure": "a guess, made by putting other elements into another crystal's structure, and relaxing or resizing it with learned potentials"}, "values": {"filled_shells": {"Bi 6s": {"electrons_per_atom": 1.8, "centre_eV": -8.15, "lower_mark_eV": -9.9, "upper_mark_eV": -0.4}, "Bi 6p": {"electrons_per_atom": 1.3, "centre_eV": -3.8, "lower_mark_eV": -5.5, "upper_mark_eV": -2.1}, "Ge 4s": {"electrons_per_atom": 0.5, "centre_eV": -6.9, "lower_mark_eV": -8.2, "upper_mark_eV": -5.9}, "Ge 4p": {"electrons_per_atom": 1.0, "centre_eV": -4.12, "lower_mark_eV": -5.0, "upper_mark_eV": -2.6}, "O 2p": {"electrons_per_atom": 5.1, "centre_eV": -2.63, "lower_mark_eV": -5.5, "upper_mark_eV": -1.0}}, "shares_within_0.3_eV_of_the_valence_band_top_percent": {"O 2p": 76, "Bi 6s": 17, "Bi 6p": 2, "Ge 4p": 1, "the rest": 3}, "shares_within_0.3_eV_of_the_conduction_band_bottom_percent": {"Bi 6p": 56, "O 2p": 12, "Ge 4s": 5, "Ge 4p": 2, "Bi 6s": 1, "the rest": 24}, "shares_of_the_highest_filled_state_percent": {"O 2p": 78, "Bi 6s": 17, "Bi 6p": 2, "the rest": 3}, "shares_of_the_lowest_empty_state_percent": {"Bi 6p": 49, "O 2p": 12, "Ge 4s": 4, "Ge 4p": 2, "Bi 6s": 1, "the rest": 31}}, "ground_state": {"method": "r²SCAN", "program": "our DFT code", "energy_above_hull_meV_per_atom": 1, "magnetic_order": "none"}, "notes_on_the_results": {"notes": ["The remaining notes are on the crystal's structure and ground state.", "Without spin–orbit coupling, a wide gap in r²SCAN of an oxide of Bi is typically within about 10% of the measured edge of absorption."]}, "run_times": {"this_property": ["Our DFT code, r²SCAN single point with density of states (28 atoms, 60 k-points, 440-point k-mesh for the density of states): 54 s on 16 vCPUs (Intel Xeon)."]}}